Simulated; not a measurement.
{"formula": "AcPa3O8", "space_group": "R-3m", "property": "band gap", "method": {"name": "HSE06, without phonons or spin–orbit coupling", "program": "dft"}, "notes": ["HSE06 exaggerates a metal's splitting of the spins, and can make a half-metal of one that really has no such gap, or no moments.", "The calculation keeps the crystal's symmetry, so it could miss a gap that needs orbitals or charges to order, or atoms to pair.", "The remaining notes are on the crystal's structure and ground state.", "Few compounds of Pa have been made, so a missing competing phase is likelier than usual.", "A partly filled 5f shell has several states in r²SCAN, and a calculation can end in one that is up to 0.1 eV per atom above the lowest, with another gap and another ranking of the magnetic orders.", "r²SCAN can give a metal moments that are too large, or that the real one lacks, and can choose the wrong order."], "caution": "Some of these results are doubtful; see the notes after them.", "structure": {"cell": {"a": 3.932, "c": 38.512}, "sites": [["Ac", "3a", 0, 0, 0], ["Pa", "3b", 0, 0, 0.5], ["Pa", "6c", 0, 0, 0.2479], ["O", "6c", 0, 0, 0.0701], ["O", "6c", 0, 0, 0.1869], ["O", "6c", 0, 0, 0.3049], ["O", "6c", 0, 0, 0.4401]], "relaxed_in": "r²SCAN", "starting_structure": "a guess, made by putting other elements into another crystal's structure, and relaxing or resizing it with learned potentials"}, "values": {"band_gap_eV": 0.0, "gap_of_one_spin_eV": 5.55, "sizes_of_the_largest_moments_within_atomic_spheres_μB": {"Pa": 0.75}}, "ground_state": {"method": "r²SCAN", "program": "dft", "energy_above_hull_meV_per_atom": 4, "band_gap_eV": 0.0, "band_gap_with_spin_orbit_eV": 0.0, "magnetic_order": "ferromagnetic", "kind_of_order_is_decided_in_this_method": false}, "notes_on_the_results": {"notes": ["It is a half-metal in HSE06: the minority spin has a gap of 5.55 eV, with the Fermi level about 4.4 eV above the gap's lower edge.", "In r²SCAN it is a half-metal too.", "The remaining notes are on the crystal's structure and ground state.", "The ground state's moments on protactinium are the spins alone, without the orbital moments that spin–orbit coupling brings. The real moments on protactinium, and their order, may be quite different, or they may vanish.", "The magnetic order is undecided, since an order that lay near or below parallel spins in rougher runs has no final run on this structure.", "A distortion to a lower symmetry strains the crystal by up to 0.4% and shifts atoms by up to 0.01 Å, which is averaged out in the structure that is given.", "r²SCAN puts the filled 5f levels of protactinium too high and the empty ones too low, which can close a gap, and then makes its magnetic order unreliable. Such salts are usually insulators, so the real crystal may well have a gap.", "Spin–orbit coupling takes the ground state's density of states at the Fermi level from 0.27 to 0.40 per eV per atom."], "on_the_method": {"known_error": "In our tests HSE06 and r²SCAN disagreed on which magnets are half-metals, as on Co₂MnSi and Co₂FeSi, and we have no test of one spin's gap against measurement."}}, "run_times": {"this_property": ["HSE06 single point with band energies, 2 runs (12 atoms, 98 k-points, bands at 10 k-points, spin-polarised): 7.2 to 9.1 min each on 32 vCPUs.", "PBEsol+U single point, 3 runs (12 atoms, 15 k-points, spin-polarised): 9 s to 2.4 min each on 4 vCPUs, summing to 2.7 min.", "PBEsol+U search for the lowest filling of the orbitals (12 atoms, 15 k-points, spin-polarised, light settings): 40 s on 4 vCPUs (AMD EPYC).", "Together these used 8.9 vCPU-hours."]}}